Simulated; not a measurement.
{"reaction": "GeH4 + Zn(C2H5)2 → GeH3CH2CH3 + ZnH(C2H5)", "what": "Exchange of ligands in the gas: H on Ge changes places with C2H5 on the Zn of Zn(C2H5)2.", "about": "One reaction of two uncharged molecules in the gas. The first is a precursor for atomic layer or chemical vapour deposition, a fragment of one or the product of its earlier exchanges, and the other a co-reactant, etchant, by-product or radical that it may meet. Such reactions run where doses overlap, and are only analogues of those on a surface. The reaction was listed by rule, so the same pair may react faster in another way, and its molecules may never have been made. Each is taken as a monomer, though some, such as BH3 and many of Al's, dimerise. Formulas show which atoms are joined, and no multiple bonds.", "method": {"program": "PySCF 2.15.1, in Gaussian basis sets with density fitting. Elements beyond Kr have scalar-relativistic core potentials, and lighter ones no relativity.", "search": "The learned potential OrbMol-v2 searched each molecule's shapes, conformers and spins. It sought the path from random guesses with the bonds half made, and by drawing the free molecules together, and followed each saddle down on both sides. Isomers of one complex are taken to interconvert freely.", "structures": "The lowest few forms of each molecule and the lowest path's saddles were relaxed in ωB97X-D3(BJ), in def2-TZVP with def2-SVP on C and H. So were that path's intermediates, and the reactants' complex and the deepest one where the potential binds them by over 34 kJ/mol, in one whole spin. That functional also gave the harmonic vibrations (by finite differences), the dipoles, the Mayer bond orders and the Hirshfeld charges, whose free atoms are spherical, spin-restricted Hartree–Fock ones.", "energies": "Single points on those structures in def2-TZVPD, with no counterpoise correction. ωB97M-V is the main method, and each molecule has the spin that is lowest in it. Open shells are unrestricted, and so is a singlet saddle, pair's complex or molecule with a partly filled d shell, where ωB97X-D3(BJ) finds that lower. Those states were tested for stability only in that functional, from which the others start. The d⁰ molecules of Cr, Ru and Os were tested too, unless a doubt says otherwise, but are taken as open shells only where all four functionals prefer that by 8 kJ/mol or more, since exact exchange favours it. Other singlet molecules are restricted and untested. r²SCAN has no exact exchange, and usually puts barriers too low. Spin–orbit coupling is left out, but for the levels of free O, OH and halogen atoms, which are from separate first-order PBE0 runs in our DFT code.", "CCSD(T)": "On restricted Hartree–Fock orbitals with a frozen core, in def2-TZVPP, plus MP2's change on going to def2-QZVPP. It isn't extrapolated to a complete basis. Transition metals' outer s and p shells, and the d shells of Ga to Br and In to I, are correlated in these valence bases with no counterpoise correction, which overbinds their saddles and complexes (by up to 26 kJ/mol, or 39%, in a few tests in MP2).", "thermal_terms": "Ideal gases at 1 bar, of rigid rotors with unscaled harmonic vibrations, each in one conformer. The entropy of modes under about 100 cm⁻¹ is damped by Grimme's formula. All the methods share these terms.", "rates": "Transition-state theory from the free reactants over each saddle, with Eckart's tunnelling. That is in series with their meeting, as hard spheres 5 Å across, and with the products' parting, by detailed balance with such a meeting (or for a single product, with its falling apart at kT/h). They're forward rates, in the limit of high pressure, with any complex in a steady state. An error of 10 kJ/mol changes one eightfold at 300 °C. The shared entropies' error can be tenfold too, and isn't in the spread."}, "known_errors": ["Against measurements on small molecules, ωB97M-V missed three of our five marks. Its reaction enthalpies are off by 7 kJ/mol on average (8%) in 27 cases with no transition metal, which passed, and by 20 (24%) in 14 with one, which missed. Its 16 rates of abstraction are off threefold on average, which passed. Its 12 other rates are off twentyfold, and their changes between like cases by 106%, which missed. The worst are its only two of transition metals: Ti(NMe2)4 with NH3 is ten million times too slow, for no known reason, and Fe(CO)4 with H2, which changes spin, 20,000 times too fast. Its 20 activation energies are off by 7 kJ/mol (42%), which missed. In that order CCSD(T), which lacks that Ti case, is off by 6%, 16%, elevenfold, eightfold and 21%. Four more cases have no calculated rate. Nearly all the rates are of silanes and germanes, and none is of Mo, W, Ru, Rh or Ir, nor of an exchange between centres, a silylation, an addition to an oxo or a transfer of O.", "In 47 random cases with a rate, most of them small, a separate search from other random starts gave one over ten times higher in 1 (2%), by 300,000 times, and over ten times lower in 2.", "DFT refines only the potential's lowest saddle for a stage, unless that fails. "], "molecules": {"GeH4": {"spin": "singlet", "reacting_bonds": ["Ge–H 1.53 Å, order 0.96"], "charges_e": ["Ge +0.24"], "dipole_D": 0.0, "symmetry_number": 12}, "Zn(C2H5)2": {"spin": "singlet", "reacting_bonds": ["Zn–C 1.96 Å, order 0.97"], "charges_e": ["Zn +0.48"], "dipole_D": 0.13, "symmetry_number": 2}, "GeH3CH2CH3": {"spin": "singlet", "reacting_bonds": ["Ge–C 1.95 Å, order 1.02"], "charges_e": ["Ge +0.27"], "dipole_D": 0.81, "symmetry_number": 1}, "ZnH(C2H5)": {"spin": "singlet", "reacting_bonds": ["Zn–H 1.54 Å, order 0.94"], "charges_e": ["Zn +0.41"], "dipole_D": 0.54, "symmetry_number": 1}}, "reaction_enthalpy_at_298_K_kJ_mol": {"ωB97M-V": -12.5, "PW6B95-D3(BJ)": -9.5, "PBE0-D3(BJ)": -10.8, "r²SCAN-D4": -9.1, "CCSD(T)": -4.8, "range": "7.7 kJ/mol, 82% of their mean size", "signs": "agree"}, "of_which_zero_point_kJ_mol": 1.6, "reaction_entropy_at_298_K_J_mol_K": 15.4, "ωB97M-V_reaction_free_energy_at_1_bar_kJ_mol": {"100 °C": -18.8, "200 °C": -21.4, "300 °C": -24.1, "400 °C": -27.0}, "paths": [{"whole_spin": "singlet", "tries": 160, "path": "The lowest found. A lower one may exist.", "stages": [{"saddle_between": "the reactants' complex and the products' complex, by descents on the potential, whose saddle is like this one", "imaginary_mode_cm-1": "390i", "enthalpy_over_the_free_reactants_at_298_K_kJ_mol": {"ωB97M-V": 150.4, "PW6B95-D3(BJ)": 144.4, "PBE0-D3(BJ)": 138.6, "r²SCAN-D4": 134.4, "CCSD(T)": 147.3, "range": "16.0 kJ/mol, 11% of their mean size", "signs": "agree"}, "of_which_zero_point_kJ_mol": 4.4, "entropy_at_298_K_J_mol_K": -157.3, "parting": ["Ge–H 1.88 Å, order 0.32", "Zn–C 2.15 Å, order 0.55"], "forming": ["Ge–C 2.40 Å, order 0.44", "Zn–H 1.65 Å, order 0.59"], "other_bonds_between_the_two": ["Ge–Zn 2.57 Å, order 0.35"], "charge_on_the_first_reactants_atoms_e": -0.06, "structure_Å": "Ge 0.00 0.00 0.00; H -0.94 0.60 -1.09; H 1.16 0.01 -1.48; H -0.14 -1.52 0.03; H -0.59 0.67 1.28; Zn 2.44 0.53 -0.59; C 4.23 1.27 -0.95; H 4.59 0.89 -1.92; H 4.12 2.36 -1.09; C 5.25 0.99 0.16; H 4.92 1.38 1.13; H 5.42 -0.10 0.29; H 6.24 1.44 -0.05; C 1.91 0.13 1.45; H 2.91 -0.35 1.42; H 1.28 -0.63 1.94; C 1.96 1.41 2.27; H 2.68 2.14 1.86; H 2.25 1.22 3.32; H 0.97 1.90 2.30"}]}], "rates": {"°C": [100, 200, 300, 400], "log10_rate_constant_cm3_per_molecule_and_s": {"ωB97M-V": [-35.7, -31.0, -28.0, -25.8], "PW6B95-D3(BJ)": [-34.8, -30.4, -27.4, -25.3], "PBE0-D3(BJ)": [-34.0, -29.7, -26.9, -24.9], "r²SCAN-D4": [-33.4, -29.3, -26.5, -24.6], "CCSD(T)": [-35.2, -30.7, -27.7, -25.6], "range": [2.3, 1.7, 1.5, 1.2]}, "ωB97M-V_log10_chance_per_collision": [-26.2, -21.6, -18.6, -16.4], "ωB97M-V_limited_at_300_°C_by": "a saddle", "ωB97M-V_tunnelling_factor_at_the_highest_saddle": [1.1, 1.1, 1.0, 1.0]}, "run_times": ["search over shapes, conformers and spins, with the learned potential OrbMol-v2, 4 runs (5 to 15 atoms): 10 to 30 s each on 4 vCPUs (AMD EPYC, Intel Xeon).", "ωB97X-D3(BJ) relaxations and vibrations, and single points in four functionals, in PySCF, 3 runs (5 to 11 atoms): 24 to 197 s each on 4 vCPUs (AMD EPYC).", "ωB97X-D3(BJ) relaxations and vibrations, and single points in four functionals, in PySCF (15 atoms): 303 s on 8 vCPUs (AMD EPYC).", "search for a reaction's path, with the learned potential OrbMol-v2, 2 runs (20 atoms): 667 to 740 s each on 16 vCPUs (AMD EPYC).", "ωB97X-D3(BJ) saddle search and vibrations, and single points in four functionals, in PySCF (20 atoms): 1,979 s on 8 vCPUs (Intel Xeon).", "CCSD(T) in a triple-zeta basis, and MP2 in that and a quadruple-zeta one, in PySCF (20 atoms): 5,930 s on 32 vCPUs (AMD EPYC).", "CCSD(T) in a triple-zeta basis, and MP2 in that and a quadruple-zeta one, in PySCF (5 atoms): 44 s on 4 vCPUs (AMD EPYC).", "CCSD(T) in a triple-zeta basis, and MP2 in that and a quadruple-zeta one, in PySCF (15 atoms): 1,568 s on 16 vCPUs (AMD EPYC).", "CCSD(T) in a triple-zeta basis, and MP2 in that and a quadruple-zeta one, in PySCF, 2 runs (9 to 11 atoms): 237 to 245 s each on 8 vCPUs (AMD EPYC, Intel Xeon)."]}